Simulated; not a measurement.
{"material": "Pnma BaH₂(100) on Pm-3m KZnF₃(100)", "family": "junctions of semiconductors and insulators", "design": {"substrate": "KZnF3", "film": "BaH2", "fit": 1}, "method": "One abrupt interface between two stoichiometric slabs in vacuum, at 0 K, with the film strained to the substrate. Indices are on the axes of each space group's standard setting. Each crystal was relaxed beforehand in r²SCAN+rVV10 in VASP. The learned potential PET-MAD ranked its faces and endings, and with D3 chose the arrangement, and but for magnetic metals and some other magnets set the film's thinning and inner displacements and each slab's far face, which DFT holds as they are. r²SCAN+rVV10 in our DFT code (PAW, 480 eV, dipole correction) relaxed up to 6 Å on each side of the interface, and the same atoms of each slab alone, for up to three pairs of endings. The values are those of the pair with the highest work of separation less the cost of its two cuts, which is the potential's less what the bare slabs gain in DFT. Band edges are those of the unstrained bulk crystals in HSE06, plus any spin–orbit shift, lined up by the atoms' potentials in each slab's middle, and followed to the interface along any field there. The spin–orbit shifts of KZnF₃ and BaH₂ are from r²SCAN in VASP.", "check_against_measurements": {"summary": "The valence offsets were compared with published measurements on 103 pairs, whatever face was measured, and the conduction offsets on 40, many of them derived from measured gaps. They were 0.91 and 0.93 eV off (root mean square). Half of the valence offsets were within 0.38 eV, but 19 missed by over 1 eV, and the worst by 3.9 eV. Sorted afterwards, those with a face that is said to be made neutral by a partly filled plane, or with a warning of a field, did no better than predicting no change, and those with a gap of over 6 eV were about 1.2 eV off. The work and the dipole are unchecked. About a fifth of the library was added after this comparison: most of its magnets, ordered alloys and semimetals, every crystal of over 24 atoms, and those with Pr, Nd or a noble gas.", "properties": {"valence offset": {"bar": "missed, with a mean error in a change of 0.92 eV, against a bar of 0.35 and 1.76 for predicting no change", "least_change_taken_as_resolved": "0.95 eV"}, "conduction offset": {"bar": "missed, with a mean error in a change of 0.70 eV, against a bar of 0.35 and 1.42 for predicting no change", "least_change_taken_as_resolved": "0.95 eV"}}}, "warnings": ["Nothing tests how far the two crystals would react in time, or whether this interface could be grown. Other faces, endings or oxygen contents can give very different values."], "caution": "Some of these results are doubtful; see the notes after them.", "substrate": {"formula": "KZnF3", "space_group": "Pm-3m", "lattice_lengths_A": [4.034, 4.034, 4.034], "face": "(100)", "cells_in_the_ending": 1, "outer_planes_before_relaxing": "ZnF₂, KF at 2.0 Å", "on_the_relaxed_bare_face": "each element's outermost atom lies at a depth of 0.0 Å for F, 0.1 Å for Zn and 2.0 Å for K", "hse06_gap_eV": 6.38, "r2scan_rvv10_gap_without_spin_orbit_coupling_eV": 4.61, "spin_orbit_coupling_included": true, "bare_ionisation_energy_eV": 8.43, "bare_electron_affinity_eV": 2.05}, "film": {"formula": "BaH2", "space_group": "Pnma", "lattice_lengths_A": [6.746, 4.127, 7.827], "face": "(100)", "cells_in_the_ending": 1, "outer_planes_before_relaxing": "H, H at 0.8 Å, Ba₂ at 1.5 Å, H at 2.2 Å", "on_the_relaxed_bare_face": "each element's outermost atom lies at a depth of 0.0 Å for H and 0.9 Å for Ba", "note": "The lattice lengths are the unstrained crystal's, and the bare levels the strained film's.", "hse06_gap_eV": 3.79, "r2scan_rvv10_gap_without_spin_orbit_coupling_eV": 3.29, "spin_orbit_coupling_included": true, "bare_ionisation_energy_eV": 5.53, "bare_electron_affinity_eV": 1.74}, "fit": "1 cell of BaH₂(100) on 2 of KZnF₃(100), with [010] along [010], in 32.6 Å² and 86 atoms; the film is strained by +3.1% and −2.2% in the plane and −0.6% along its normal", "values": {"valence_offset_eV": 2.28, "conduction_offset_eV": -0.31, "work_of_separation_J_per_m2": 1.7, "shortest_distance_across_A": 1.66, "interface_dipole_eV": -0.62, "alignment": "straddling (type I), with the lower conduction edge in BaH₂ and the higher valence edge in BaH₂"}, "standard_errors": {}, "definitions": {"valence_offset_eV": "The film's valence edge less the substrate's.", "conduction_offset_eV": "The film's conduction edge less the substrate's.", "work_of_separation_J_per_m2": "The energy to part the interface into two relaxed slabs, with the film still strained.", "shortest_distance_across_A": "The shortest distance between an atom of the substrate and one of the film.", "interface_dipole_eV": "How far joining raises the film's levels against the substrate's, from where a common vacuum level puts them."}, "search": ["the learned potential PET-MAD, with D3's dispersion, relaxed 32 placings of 2 pairs of endings, and has a work of separation of 1.72 J/m² for this one", "KZnF₃ ends, before relaxing and in one cell of its face, in ZnF₂, KF at 2.0 Å", "BaH₂ ends, before relaxing and in one cell of its face, in H, H at 0.8 Å, Ba₂ at 1.5 Å, H at 2.2 Å"], "other_endings": ["in the same DFT with KZnF₃ ending in KF, ZnF₂ at 2.0 Å, which ranks 1.18 J/m² behind: valence offset +2.96 eV, conduction offset +0.38 eV, dipole +1.49 eV and work of separation 0.52 J/m², with a bare ionisation energy of 7.01 eV for KZnF₃ and H–K nearest across (its joined cell's furthest atom, of H, moved 0.56 Å)"], "bonding": "shortest distance across 1.66 Å (H–Zn, the film's atom first); contacts within 1.17 times their covalent radii and 0.7 Å of both atoms' shortest: H–Zn 6.1 per nm² at 1.66–1.70 Å, Ba–F 15.4 per nm² at 2.66–3.05 Å", "structure": {"cell_A": [[4.034, 0.0, 0.0], [0.0, 8.069, 0.0], [0.0, 0.0, 51.84]], "symbols": "K F Zn F F K F Zn F F K F Zn F F K F Zn F F K F Zn F F K F Zn F F K F Zn F F K F Zn F F K F Zn F F K F Zn F F H H Ba Ba H H H H Ba Ba H H H H Ba Ba H H H H Ba Ba H H H H Ba Ba H H H H Ba Ba H H", "substrate_atoms": 50, "positions_from_the_learned_potential_A": [[4.03, 8.07, 6.8], [2.01, 2.02, 6.63], [2.01, 2.02, 8.63], [4.03, 2.01, 8.67], [2.01, 8.07, 8.67], [4.03, 8.06, 10.69], [2.02, 2.02, 10.66], [2.02, 2.02, 12.67], [0.0, 2.02, 12.67], [2.02, 0.0, 12.67], [0.0, 0.0, 14.69], [2.02, 2.02, 14.69], [2.02, 2.02, 16.71], [0.0, 2.02, 16.71], [2.02, 0.0, 16.71], [0.0, 0.0, 18.72], [2.02, 2.02, 18.72], [2.02, 2.01, 20.72], [0.0, 2.02, 20.76], [2.02, 0.0, 20.74], [0.01, 8.06, 22.71], [2.03, 1.95, 22.77], [2.03, 2.01, 24.75], [0.01, 2.12, 24.73], [2.02, 8.06, 24.85], [4.03, 4.03, 6.8], [2.01, 6.05, 6.63], [2.01, 6.05, 8.63], [4.03, 6.05, 8.67], [2.01, 4.03, 8.67], [4.03, 4.03, 10.69], [2.02, 6.05, 10.66], [2.02, 6.05, 12.67], [0.0, 6.05, 12.67], [2.02, 4.03, 12.67], [0.0, 4.03, 14.69], [2.02, 6.05, 14.69], [2.02, 6.05, 16.71], [0.0, 6.05, 16.71], [2.02, 4.03, 16.71], [0.0, 4.03, 18.72], [2.02, 6.05, 18.72], [2.02, 6.06, 20.73], [0.0, 6.05, 20.77], [2.02, 4.04, 20.78], [0.01, 4.04, 22.65], [2.02, 6.12, 22.79], [2.03, 6.05, 24.8], [0.01, 5.95, 24.82], [2.03, 4.04, 24.62], [0.03, 7.69, 45.21], [0.03, 4.46, 44.88], [2.05, 6.15, 44.27], [0.03, 1.98, 43.97], [2.05, 0.59, 43.29], [2.04, 3.6, 42.65], [0.02, 6.54, 42.17], [0.02, 1.62, 41.39], [2.04, 0.09, 40.74], [0.02, 4.14, 40.68], [2.04, 5.64, 40.0], [2.04, 2.49, 39.24], [0.02, 7.7, 38.81], [0.02, 4.56, 38.04], [2.04, 6.07, 37.4], [0.03, 2.04, 37.29], [2.04, 0.52, 36.65], [2.04, 3.68, 35.88], [0.02, 6.53, 35.45], [0.02, 1.6, 34.69], [2.04, 0.09, 34.05], [0.02, 4.13, 33.94], [2.04, 5.64, 33.3], [2.04, 2.49, 32.53], [0.02, 7.7, 32.1], [0.02, 4.56, 31.34], [2.04, 6.04, 30.66], [0.03, 2.07, 30.55], [2.04, 0.52, 30.05], [2.04, 3.69, 29.04], [0.02, 6.56, 28.72], [0.02, 1.5, 28.05], [2.04, 0.04, 27.47], [0.01, 3.97, 26.77], [2.03, 5.76, 26.53], [2.03, 2.29, 26.42]], "relaxed_positions_A": [[4.03, 8.07, 6.8], [2.01, 2.02, 6.63], [2.01, 2.02, 8.63], [4.03, 2.01, 8.67], [2.01, 8.07, 8.67], [4.03, 8.06, 10.69], [2.02, 2.02, 10.66], [2.02, 2.02, 12.67], [0.0, 2.02, 12.67], [2.02, 0.0, 12.67], [0.0, 0.0, 14.69], [2.02, 2.02, 14.69], [2.02, 2.02, 16.71], [0.0, 2.02, 16.71], [2.02, 0.0, 16.71], [0.0, 0.0, 18.72], [2.02, 2.02, 18.72], [2.02, 2.01, 20.74], [0.0, 2.03, 20.73], [2.02, 0.0, 20.7], [0.01, 8.06, 22.76], [2.02, 1.93, 22.75], [2.02, 2.03, 24.76], [0.01, 2.12, 24.66], [2.02, 8.06, 24.83], [4.03, 4.03, 6.8], [2.01, 6.05, 6.63], [2.01, 6.05, 8.63], [4.03, 6.05, 8.67], [2.01, 4.03, 8.67], [4.03, 4.03, 10.69], [2.02, 6.05, 10.66], [2.02, 6.05, 12.67], [0.0, 6.05, 12.67], [2.02, 4.03, 12.67], [0.0, 4.03, 14.69], [2.02, 6.05, 14.69], [2.02, 6.05, 16.71], [0.0, 6.05, 16.71], [2.02, 4.03, 16.71], [0.0, 4.03, 18.72], [2.02, 6.05, 18.72], [2.02, 6.06, 20.75], [0.0, 6.05, 20.74], [2.02, 4.04, 20.76], [0.0, 4.05, 22.67], [2.02, 6.14, 22.77], [2.02, 6.04, 24.81], [0.01, 5.97, 24.74], [2.02, 4.05, 24.53], [0.02, 7.67, 45.19], [0.03, 4.45, 44.87], [2.04, 6.13, 44.25], [0.02, 1.97, 43.96], [2.04, 0.57, 43.28], [2.04, 3.59, 42.64], [0.02, 6.52, 42.16], [0.02, 1.6, 41.37], [2.04, 0.07, 40.73], [0.02, 4.13, 40.67], [2.03, 5.62, 39.99], [2.04, 2.47, 39.22], [0.02, 7.69, 38.79], [0.02, 4.54, 38.03], [2.04, 6.06, 37.39], [0.02, 2.02, 37.27], [2.04, 0.51, 36.63], [2.04, 3.66, 35.87], [0.02, 6.51, 35.44], [0.02, 1.59, 34.67], [2.03, 0.08, 34.03], [0.02, 4.11, 33.92], [2.03, 5.62, 33.28], [2.04, 2.47, 32.52], [0.02, 7.69, 32.09], [0.02, 4.54, 31.33], [2.04, 6.01, 30.67], [0.02, 2.04, 30.57], [2.04, 0.48, 30.06], [2.03, 3.67, 28.99], [0.02, 6.51, 28.67], [0.02, 1.53, 28.03], [2.03, 0.05, 27.49], [0.01, 3.98, 26.82], [2.02, 5.76, 26.49], [2.03, 2.3, 26.4]], "largest_force_eV_per_A": 0.043}, "notes_on_the_results": {"warnings": ["The comparison with measurements had no search of the whole zone, and took every spin–orbit shift from r²SCAN, so it doesn't test how the edges of BaH₂ are found here."]}, "run_times": ["structure search with the learned potential PET-MAD and D3 (86 atoms): 203 s on 16 vCPUs (AMD EPYC).", "r²SCAN+rVV10 potentials and edges of a bulk crystal in our DFT code, 2 runs (5 to 12 atoms): 6 s each on 16 vCPUs (AMD EPYC).", "HSE06 band edges of a bulk crystal in our DFT code, 2 runs (5 to 12 atoms): 7 to 14 s each on 16 vCPUs (AMD EPYC, Intel Xeon).", "r²SCAN+rVV10 relaxation of a slab in our DFT code, 5 runs (36 to 86 atoms): 22 to 201 s each on 16 vCPUs (AMD EPYC, Intel Xeon).", "r²SCAN+rVV10 single point of a slab in our DFT code, 5 runs (36 to 86 atoms): 12 to 64 s each on 16 vCPUs (AMD EPYC).", "HSE06 band edges of KZnF₃, at listed points and over the zone, in our DFT code (5 atoms): 7 s on 16 vCPUs (AMD EPYC).", "HSE06 band edges of BaH₂, at listed points and over the zone, in our DFT code (12 atoms): 13 s on 16 vCPUs (Intel Xeon)."]}